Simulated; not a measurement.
{"series": "Adsorption of the chlorosilanes on GaN(0001), with three F for every four top Ga atoms", "what_changes": "the number of Cl", "about": "These values are gathered from the members' own records, and the series may have further members that aren't given here. A pair of members is compared in the methods that have both. The methods disagree on it if two put it in opposite orders, each by more than any stated margin, and it's otherwise too close to tell if one is within that margin. Signs are counted likewise. A percentage is null where the mean size is within the margin. Agreement between methods doesn't show that they're right.", "quantities": [{"quantity": "adsorption energy, in eV", "methods_and_checks": ["Plane-wave PAW DFT, with one adsorbate in a periodic slab's cell. A learned potential proposed the poses, r²SCAN+rVV10 relaxed the best, and the other functionals took its lowest structure, which they relaxed again on metals and left as it was elsewhere, so another form may be lower in them. Each value is for the lowest structure found in which the adsorbate stays whole, counted from the clean slab and the free adsorbate, and is negative for binding. A member that reacted in every start, or in effect in its lowest structure, is missing. Reactions weren't searched for and no barrier was calculated, so a member with no remark on a lower product may be only metastable too. Members can also differ in their cell, as each one's coverage shows, and unlike surfaces in their slab's thickness and in how fully they're ended."], "members": [{"member": "SiH4", "note": "1.0 per nm²; H bonded to the surface's Ga at 1.76 Å, with 1 Ga–F bond of the slab opened; the search also met a lower product of a reaction, at -1.35 eV in r²SCAN+rVV10; its class is unchecked against measurements", "r²SCAN+rVV10": -0.77, "rev-vdW-DF2": -0.62, "RPBE-D3": -0.59, "HSE06-D3": -0.8, "ωB97M-V": -0.74}, {"member": "SiH2Cl2", "note": "1.0 per nm²; Si bonded to the surface's F at 1.65 Å, with 7 Ga–F bonds of the slab opened; the search also met a lower product of a reaction, at -1.96 eV in r²SCAN+rVV10; its class is unchecked against measurements", "r²SCAN+rVV10": -1.41, "rev-vdW-DF2": -1.05, "RPBE-D3": -1.09, "HSE06-D3": -1.69, "ωB97M-V": -1.25}, {"member": "SiCl4", "note": "1.0 per nm²; Si bonded to the surface's F at 1.77 Å, with 3 Ga–F bonds of the slab opened; the search also met a lower product of a reaction, at -1.78 eV in r²SCAN+rVV10; its class is unchecked against measurements; its own record has a doubt. ", "r²SCAN+rVV10": -0.86, "rev-vdW-DF2": -0.54, "RPBE-D3": -0.38, "HSE06-D3": -1.0, "ωB97M-V": -0.83}], "agreement": {"margin": 0.05, "all methods": {"on_each_member's_sign": {"agree": 3, "disagree": 0}, "on_each_pair's_order": {"agree": 2, "disagree": 1}}, "rev-vdW-DF2 against r²SCAN+rVV10": {"on_each_member's_sign": {"agree": 3, "disagree": 0}, "on_each_pair's_order": {"agree": 2, "disagree": 1}, "mean_difference": 0.277, "mean_absolute_difference_as_percent_of_the_mean_size": 27.3, "mean_absolute_difference_in_changes_between_members_as_percent_of_their_mean_size": 32.8}, "RPBE-D3 against r²SCAN+rVV10": {"on_each_member's_sign": {"agree": 3, "disagree": 0}, "on_each_pair's_order": {"agree": 2, "disagree": 1}, "mean_difference": 0.327, "mean_absolute_difference_as_percent_of_the_mean_size": 32.2, "mean_absolute_difference_in_changes_between_members_as_percent_of_their_mean_size": 46.9}, "HSE06-D3 against r²SCAN+rVV10": {"on_each_member's_sign": {"agree": 3, "disagree": 0}, "on_each_pair's_order": {"agree": 3, "disagree": 0}, "mean_difference": -0.15, "mean_absolute_difference_as_percent_of_the_mean_size": 14.8, "mean_absolute_difference_in_changes_between_members_as_percent_of_their_mean_size": 39.1}, "ωB97M-V against r²SCAN+rVV10": {"on_each_member's_sign": {"agree": 3, "disagree": 0}, "on_each_pair's_order": {"agree": 3, "disagree": 0}, "mean_difference": 0.0733, "mean_absolute_difference_as_percent_of_the_mean_size": 7.2, "mean_absolute_difference_in_changes_between_members_as_percent_of_their_mean_size": 20.3}}}]}